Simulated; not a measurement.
{"formula": "Li2GeAt4", "space_group": "C2/m", "property": "relaxed structure and formation energy", "method": {"name": "r²SCAN+rVV10", "program": "our DFT code", "known_error": "On compounds with a large volume per atom in our tests, it missed measured formation enthalpies by 0.06 eV per atom and volumes by 1.7% on average."}, "notes": ["A learned potential took the relaxation's first steps, and DFT finished it. No distortion of lower symmetry was looked for, except any that an order of spins or orbitals brings, so the crystal may be unstable against one.", "The values with spin–orbit coupling rest on a further run, with no atom moved. All the others leave it out. In our tests on six compounds, our DFT code and VASP differed by 0.01 eV per atom on average in the coupling's effect on the formation energy.", "The hull is built from a list of measured and predicted phases of these elements, in the same method. Most of those were relaxed by a learned potential and then loosely by DFT, which in a few left the potential's cell as it was.", "A label such as At1 counts that element's sites, in the structure's order.", "Our list of phases has no other structure of this formula, so none was compared.", "Nearly all the compounds of At from which the hull is built are copies of like elements' compounds, so a missing competing phase is likelier than usual.", "Spin–orbit coupling, left out unless a result names it, is strong in At. In our r²SCAN tests it raised four astatides' formation energies by 0.2 eV per At atom, lowered KAtF₄'s by as much, and narrowed the astatides' gaps by up to 0.9 eV.", "Astatine has no stable isotope, so this crystal is radioactive.", "The gap in r²SCAN+rVV10 is typically 20 to 30% too narrow, by our tests.", "With spin–orbit coupling a gap in r²SCAN+rVV10 is usually too narrow, so it needn't be nearer the real one than the gap without."], "caution": "Some of these results are doubtful; see the notes after them.", "values": {"formation_energy_eV_per_atom": -0.691, "energy_above_hull_meV_per_atom": 36, "band_gap_eV": 1.73, "gap_is_direct": false, "least_direct_gap_eV": 1.8, "density_g_per_cm3": 6.58, "volume_Å3_per_atom": 33.4, "magnetic_order": "none", "formation_energy_with_spin_orbit_eV_per_atom": -0.588, "band_gap_with_spin_orbit_eV": 1.18, "least_direct_gap_with_spin_orbit_eV": 1.18, "dimensions_of_bonding": 3, "is_polar": false, "nearest_neighbours_Å": {"Li–At": 2.9, "Ge–At": 3.07}, "neighbours": {"Li": "6 At (3 at 2.90 to 2.92 and 3 at 3.28 to 3.38 Å) [LiAt₆ octahedron, uneven bonds, angles 78 to 102°]", "Ge": "6 At (2 at 3.07 and 4 at 3.10 Å) [GeAt₆ octahedron]", "At1": "3 Li (2 at 2.90 and 1 at 2.92 Å) and 1 Ge at 3.07 Å", "At2": "2 Ge at 3.10 Å and 3 Li (2 at 3.28 and 1 at 3.38 Å)"}, "shortest_distances_of_other_pairs_Å": {"Li–Li": 3.67, "Li–Ge": 3.69}, "lowest_mixture_of_other_formulas": [{"formula": "LiAt", "space_group": "P6_3/mmc", "share_of_atoms": 0.571, "formation_energy_eV_per_atom": -1.147, "structure_is_by_analogy": true}, {"formula": "GeAt2", "space_group": "P-3m1", "share_of_atoms": 0.429, "formation_energy_eV_per_atom": -0.168, "structure_is_by_analogy": true}], "energy_above_that_mixture_meV_per_atom": 36}, "structure": {"cell": {"a": 16.009, "b": 4.342, "c": 7.619, "beta": 117.99}, "sites": [["Li", "4i", 0.2589, 0, 0.3152], ["Ge", "2a", 0, 0, 0], ["At", "4i", 0.1176, 0, 0.4548], ["At", "4i", 0.3684, 0, 0.0289]], "relaxed_in": "r²SCAN+rVV10", "before_relaxation": {"source": "a guess, made by putting other elements into a known structure and scaling its cell", "space_group": "C2/m", "cell": {"a": 14.912, "b": 4.645, "c": 7.787, "beta": 103.06}, "sites": [["Li", "4i", 0.3226, 0, 0.4137], ["Ge", "2a", 0, 0, 0], ["At", "4i", 0.1313, 0, 0.3915], ["At", "4i", 0.3752, 0, 0.0993]]}}, "notes_on_the_results": {"notes": ["The crystal's relaxation moved far from the starting structure.", "The formation energy is relative to bcc Li, diamond Ge and solid At₂ (a calculated form, as the solid has never been made).", "No moments survive from a start with parallel spins.", "The band gap is indirect, from a point near k = (1, 0.05, −0.5) to the zone-boundary point k = (1, 0, 0). The least direct gap lies at the zone-boundary point k = (1, 0, 0). Here k is in the reciprocal axes of the conventional cell."]}, "run_times": {"relaxation_and_ground_state": ["The learned potential PET-MAD, first guess at the structure, which DFT may not use (7 atoms): 11 s on 4 vCPUs (Intel Xeon).", "Our DFT code, r²SCAN+rVV10 single point, 2 runs (7 atoms): 15 s (24 k-points) and 41 s (36 k-points, spin-polarised) on 4 vCPUs (Intel Xeon).", "Our DFT code, r²SCAN+rVV10 relaxation, unconverged, 2 runs (7 atoms, 36 k-points): 12 min (30 steps) and 18 min (41 steps) on 4 vCPUs (Intel Xeon).", "Our DFT code, r²SCAN+rVV10 relaxation (7 atoms, 48 k-points, 11 steps): 2.8 min on 4 vCPUs (Intel Xeon).", "Our DFT code, r²SCAN+rVV10 relaxation (7 atoms, 200 k-points, 18 steps): 12 min on 16 vCPUs (Intel Xeon).", "Our DFT code, r²SCAN+rVV10 single point with band energies (7 atoms, 48 k-points, bands at 92 k-points): 15 s on 16 vCPUs (Intel Xeon).", "Our DFT code, r²SCAN+rVV10 single point with band energies, 2 runs (7 atoms, 48 k-points): 20 s (bands at 15 k-points) and 22 s (bands at 20 k-points) on 4 vCPUs (Intel Xeon).", "Our DFT code, r²SCAN+rVV10+SOC single point with band energies, 2 runs (7 atoms, 24 k-points): 36 s (bands at 11 k-points) and 4.9 min (with a search for the band edges over many further k-points) on 16 vCPUs (Intel Xeon).", "Together these used 6.9 vCPU-hours."]}}